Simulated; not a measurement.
{"formula": "YRhPdGe2", "space_group": "P4/nmm", "property": "plasma frequency and Fermi velocity", "method": {"name": "r²SCAN", "program": "The DFT code and BoltzTraP2 26.3.1", "known_error": "In our tests on 28 metals, its plasma frequencies missed the measured ones by 13% in the median and were mostly too high, most of all in the magnets Fe and FeSn, at 1.7 and 2.6 times the measured."}, "notes": ["BoltzTraP2 interpolated the bands from 720 irreducible k-points. The sums over the Fermi surface are at 300 K, without spin–orbit coupling. The plasma frequency is Drude's, unscreened. All electrons are taken to have one mean free path λ, which isn't calculated. Correlations that make electrons heavier are left out."], "structure": {"origin_choice": 2, "cell": {"a": 4.129, "c": 10.487}, "sites": [["Y", "2c", 0.25, 0.25, 0.2461], ["Rh", "2a", 0.75, 0.25, 0], ["Pd", "2c", 0.25, 0.25, 0.641], ["Ge", "2b", 0.75, 0.25, 0.5], ["Ge", "2c", 0.25, 0.25, 0.8733]], "relaxed_in": "r²SCAN", "starting_structure": "a guess, made by putting other elements into another crystal's structure, and relaxing or resizing it with learned potentials"}, "values": {"plasma_frequency_eV": 4.52, "rms_fermi_velocity_1e5_m_per_s": 6.2, "resistivity_times_mean_free_path_1e-16_ohm_m2": 15.4, "lowest_plasma_frequency_eV": 3.49, "highest_plasma_frequency_eV": 4.96, "resistivity_times_mean_free_path_along_best_axis_1e-16_ohm_m2": 12.7, "resistivity_times_mean_free_path_along_worst_axis_1e-16_ohm_m2": 27.1}, "ground_state": {"method": "r²SCAN", "program": "dft", "energy_above_hull_meV_per_atom": 24, "magnetic_order": "none"}, "notes_on_the_results": {"notes": ["The plasma frequency is 4.96 eV in the ab plane and 3.49 along c, with a root mean square of 4.52. On their own k-mesh, these sums have 0.36 states per eV and atom at the Fermi level.", "The resistivity times λ is 12.7 × 10⁻¹⁶ Ω m² in the ab plane and 27.1 along c, with a harmonic mean of 15.4."]}, "run_times": {"this_property": ["r²SCAN single point with band energies (10 atoms, 256 k-points, bands at 50 k-points): 17 s on 4 vCPUs (AMD EPYC).", "r²SCAN single point with band energies, 6 runs (10 atoms, 256 k-points): from 9 s (bands at 126 k-points) to 22 s (bands at 320 k-points) on 16 vCPUs (AMD EPYC), summing to 99 s.", "BoltzTraP2, band interpolation and Boltzmann transport, 4 runs (10 atoms, 5 bands): from 5 s (50 irreducible k-points) to 7 s (720 irreducible k-points) on 4 vCPUs (AMD EPYC), summing to 24 s.", "Together these used 29 vCPU-minutes."]}}